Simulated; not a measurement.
{"reaction": "MoCp2 + SiH3NHSiH3 → MoH(N(SiH3)2)Cp2", "site": "SiH3NHSiH3 stands for an imide bridge. The surface is silicon nitride.", "fragment": "MoCp2 is a fragment of the precursor MoH2Cp2, and the cost of making it is left out.", "what": "Oxidative addition. It breaks H–N, and makes Mo–H and Mo–N.", "abbreviations": {"Cp": "cyclopentadienyl, C5H5"}, "about": "In area-selective deposition, unwanted growth often starts at a few sites or flaws of the surface that should stay bare. This is one first reaction at such a site, of a precursor, a fragment of one, an inhibitor, a co-reactant or a by-product. The second reactant is a small molecule that stands for one site of a surface, and its other groups only cap the bonds that would go on into the solid. It's free in the gas, so it lacks the solid's stiffness, crowding and neighbouring sites, and a cap that bends round and binds can set a value or a trend. Each molecule is taken as a monomer, though some dimerise, as many of Al's do. The entropies and rates are those of two free molecules, so they don't give a chance of sticking to a surface. The reaction was listed by rule, so the same pair may react faster in another way, and its molecules may never have been made. A complex may be held by a cap, and needn't be the lowest. Formulas show which atoms were joined at the start, and no multiple bonds.", "method": {"program": "PySCF 2.15.1, in Gaussian basis sets with density fitting. Elements beyond Kr have scalar-relativistic core potentials, and lighter ones no relativity.", "search": "The learned potential OrbMol-v2 searched each molecule's shapes, conformers and spins. It sought the path from random guesses with the bonds half made, and by drawing the free molecules together, and followed each saddle down on both sides. Isomers of one complex are taken to interconvert freely.", "structures": "The lowest few forms of each molecule and the lowest path's saddles were relaxed in ωB97X-D3(BJ), in def2-TZVP with def2-SVP on C and H. So were that path's intermediates, and the reactants' complex and the deepest one where the potential binds them by over 34 kJ/mol, in one whole spin. That functional also gave the harmonic vibrations (by finite differences), the dipoles, the Mayer bond orders and the Hirshfeld charges, whose free atoms are spherical, spin-restricted Hartree–Fock ones.", "energies": "Single points on those structures in def2-TZVPD, with no counterpoise correction. ωB97M-V is the main method, and each molecule has the spin that is lowest in it. Open shells are unrestricted, and so is a singlet saddle, pair's complex or molecule with a partly filled d shell, where ωB97X-D3(BJ) finds that lower. Those states were tested for stability only in that functional, from which the others start. The d⁰ molecules of Cr, Ru and Os were tested too, unless a doubt says otherwise, but are taken as open shells only where all four functionals prefer that by 8 kJ/mol or more, since exact exchange favours it. Other singlet molecules are restricted and untested. r²SCAN has no exact exchange, and usually puts barriers too low. Spin–orbit coupling is left out, but for the levels of free O, OH and halogen atoms, which are from separate first-order PBE0 runs in our DFT code.", "thermal_terms": "Ideal gases at 1 bar, of rigid rotors with unscaled harmonic vibrations, each in one conformer. The entropy of modes under about 100 cm⁻¹ is damped by Grimme's formula. All the methods share these terms.", "rates": "Transition-state theory from the free reactants over each saddle, with Eckart's tunnelling. That is in series with their meeting, as hard spheres 5 Å across, and with the products' parting, by detailed balance with such a meeting (or for a single product, with its falling apart at kT/h). They're forward rates, in the limit of high pressure, with any complex in a steady state. An error of 10 kJ/mol changes one eightfold at 300 °C. The shared entropies' error can be tenfold too, and isn't in the spread."}, "known_errors": ["Against measurements on small molecules, ωB97M-V missed three of our five marks. Its reaction enthalpies are off by 7 kJ/mol on average (8%) in 27 cases with no transition metal, which passed, and by 20 (24%) in 14 with one, which missed. Its 16 rates of abstraction are off threefold on average, which passed. Its 12 other rates are off twentyfold, and their changes between like cases by 106%, which missed. The worst are its only two of transition metals: Ti(NMe2)4 with NH3 is ten million times too slow, for no known reason, and Fe(CO)4 with H2, which changes spin, 20,000 times too fast. Its 20 activation energies are off by 7 kJ/mol (42%), which missed. In that order CCSD(T), which lacks that Ti case, is off by 6%, 16%, elevenfold, eightfold and 21%. Four more cases have no calculated rate. Nearly all the rates are of silanes and germanes, and none is of Mo, W, Ru, Rh or Ir, nor of an exchange between centres, a silylation, an addition to an oxo or a transfer of O.", "In 47 random cases with a rate, most of them small, a separate search from other random starts gave one over ten times higher in 1 (2%), by 300,000 times, and over ten times lower in 2.", "DFT refines only the potential's lowest saddle for a stage, unless that fails. ", "No site's model was checked against a measurement on a surface. So a small difference between two sites may be chance."], "molecules": {"MoCp2": {"spin": "triplet", "other_spins_over_it_kJ_mol": {"singlet, as one determinant that mixes spins (⟨S²⟩ is 0.99 in ωB97M-V), so the pure spin's gap can be twice this": {"ωB97M-V": 22.6, "PW6B95-D3(BJ)": 20.4, "PBE0-D3(BJ)": 22.7, "r²SCAN-D4": 25.3}}, "charges_e": ["Mo +0.36"], "dipole_D": 0.05, "symmetry_number": 10}, "SiH3NHSiH3": {"spin": "singlet", "reacting_bonds": ["H–N 1.01 Å, order 0.91"], "dipole_D": 0.92, "symmetry_number": 2}, "MoH(N(SiH3)2)Cp2": {"spin": "singlet", "reacting_bonds": ["Mo–H 1.66 Å, order 0.80", "Mo–N 2.13 Å, order 0.67"], "charges_e": ["Mo +0.50"], "dipole_D": 5.02, "symmetry_number": 1}}, "the_parted_bond_in_the_product": "H–N 2.43 Å, order 0.00", "reaction_enthalpy_at_298_K_kJ_mol": {"ωB97M-V": -97.9, "PW6B95-D3(BJ)": -114.3, "PBE0-D3(BJ)": -104.1, "r²SCAN-D4": -115.2, "range": "17.3 kJ/mol, 16% of their mean size", "signs": "agree"}, "of_which_zero_point_kJ_mol": 11.0, "reaction_entropy_at_298_K_J_mol_K": -219.4, "ωB97M-V_reaction_free_energy_at_1_bar_kJ_mol": {"100 °C": -16.7, "200 °C": 4.2, "300 °C": 24.8, "400 °C": 45.2}, "paths": [{"whole_spin": "singlet", "tries": 208, "path": "The lowest found. A lower one may exist.", "stages": [{"saddle_between": "the reactants' complex and the product, by descents on the potential, whose saddle is like this one", "imaginary_mode_cm-1": "1136i", "enthalpy_over_the_free_reactants_at_298_K_kJ_mol": {"ωB97M-V": 49.8, "PW6B95-D3(BJ)": 27.9, "PBE0-D3(BJ)": 37.2, "r²SCAN-D4": 32.5, "range": "21.9 kJ/mol, 59% of their mean size", "signs": "agree"}, "of_which_zero_point_kJ_mol": 3.3, "entropy_at_298_K_J_mol_K": -211.1, "parting": ["H–N 1.27 Å, order 0.38"], "forming": ["Mo–H 1.74 Å, order 0.47", "Mo–N 2.29 Å, order 0.37"], "other_bonds_between_the_two": ["Mo–Si 3.09 Å, order 0.15"], "charge_on_the_first_reactants_atoms_e": 0.24, "structure_Å": "Mo 0.00 0.00 0.00; C 0.63 2.14 0.63; H 0.64 2.44 1.68; C 1.73 1.53 -0.03; H 2.72 1.37 0.37; C 1.27 1.25 -1.36; H 1.88 0.82 -2.16; C -0.09 1.69 -1.50; H -0.70 1.64 -2.40; C -0.49 2.24 -0.25; H -1.45 2.68 -0.02; C 0.85 -2.13 -0.05; H 1.77 -2.48 0.42; C 0.70 -1.61 -1.38; H 1.51 -1.47 -2.09; C -0.69 -1.37 -1.63; H -1.13 -1.00 -2.56; C -1.42 -1.74 -0.46; H -2.50 -1.74 -0.34; C -0.46 -2.20 0.49; H -0.70 -2.51 1.50; Si -1.81 1.25 2.96; H -2.33 0.67 4.22; H -1.12 2.53 3.30; H -2.95 1.58 2.05; N -0.79 0.12 2.14; H -1.40 0.10 1.03; Si 0.62 -0.37 3.01; H 1.81 0.49 2.79; H 0.28 -0.24 4.46; H 1.02 -1.79 2.80"}]}, {"whole_spin": "triplet", "tries": 208, "path": "The lowest found. A lower one may exist.", "stages": [{"saddle_between": "the reactants' complex and the product, by descents in DFT", "imaginary_mode_cm-1": "854i", "enthalpy_over_the_free_reactants_at_298_K_kJ_mol": {"ωB97M-V": 132.1, "PW6B95-D3(BJ)": 115.5, "PBE0-D3(BJ)": 114.9, "r²SCAN-D4": 99.3, "range": "32.8 kJ/mol, 28% of their mean size", "signs": "agree"}, "of_which_zero_point_kJ_mol": -3.8, "entropy_at_298_K_J_mol_K": -168.7, "parting": ["H–N 1.68 Å, order 0.10"], "forming": ["Mo–H 1.68 Å, order 0.68", "Mo–N 2.82 Å, order 0.23"], "charge_on_the_first_reactants_atoms_e": 0.53, "spin_on_them": 1.76, "structure_Å": "Mo 0.00 0.00 0.00; C 0.72 1.93 -1.08; H 0.87 1.95 -2.16; C -0.49 2.23 -0.39; H -1.43 2.53 -0.84; C -0.25 2.05 1.01; H -0.97 2.20 1.81; C 1.11 1.65 1.17; H 1.59 1.42 2.12; C 1.71 1.55 -0.12; H 2.74 1.29 -0.34; C -1.94 -1.25 -0.01; H -2.86 -0.86 -0.44; C -1.51 -1.09 1.34; H -2.05 -0.56 2.13; C -0.26 -1.75 1.48; H 0.34 -1.79 2.39; C 0.10 -2.30 0.22; H 0.99 -2.89 0.00; C -0.95 -2.00 -0.70; H -0.98 -2.31 -1.74; Si 2.98 -1.44 -2.37; H 3.58 -1.46 -3.74; H 3.94 -0.70 -1.48; H 3.03 -2.86 -1.87; N 1.45 -0.74 -2.31; H 1.42 -0.65 -0.63; Si 0.29 -0.64 -3.51; H -0.42 -1.92 -3.85; H -0.82 0.29 -3.12; H 0.82 -0.13 -4.82"}], "lowest_complexes_found": [{"what": "the reactants' complex", "enthalpy_over_the_free_reactants_at_298_K_kJ_mol": {"ωB97M-V": -25.8, "PW6B95-D3(BJ)": -26.5, "PBE0-D3(BJ)": -29.6, "r²SCAN-D4": -26.2, "range": "3.8 kJ/mol, 14% of their mean size", "signs": "agree"}, "entropy_at_298_K_J_mol_K": -147.8, "parting": ["H–N 1.02 Å, order 0.86"], "forming": ["Mo–H 2.73 Å, order 0.06", "Mo–N 3.74 Å, order 0.00"], "charge_on_the_first_reactants_atoms_e": 0.07, "spin_on_them": 1.97}]}], "rates": {"whole_spin": "singlet", "°C": [100, 200, 300, 400], "log10_rate_constant_cm3_per_molecule_and_s": {"ωB97M-V": [-23.9, -22.3, -21.2, -20.3], "PW6B95-D3(BJ)": [-20.9, -19.9, -19.2, -18.6], "PBE0-D3(BJ)": [-22.2, -20.9, -20.0, -19.3], "r²SCAN-D4": [-21.5, -20.4, -19.6, -19.0], "range": [3.0, 2.4, 2.0, 1.7]}, "ωB97M-V_log10_chance_per_collision": [-14.4, -12.8, -11.7, -10.9], "ωB97M-V_limited_at_300_°C_by": "a saddle", "ωB97M-V_tunnelling_factor_at_the_highest_saddle": [2.5, 1.7, 1.4, 1.3]}, "doubts": ["Some of these results are doubtful; see the notes after them."], "notes_on_the_results": {"doubts": ["The rate is the singlet path's, which the reactants in their lowest spins can reach only by a change of spin. That crossing wasn't calculated, and can make it far slower.", "The triplet path, which the reactants enter with no crossing, gives a log10 rate constant of -26.9 at 300 °C in ωB97M-V, which is what would remain if they never crossed on the way in."]}, "run_times": ["search over shapes, conformers and spins, with the learned potential OrbMol-v2, 2 runs (10 to 21 atoms): 15 to 271 s each on 4 vCPUs (AMD EPYC).", "ωB97X-D3(BJ) relaxations and vibrations, and single points in four functionals, in PySCF (21 atoms): 5,452 s on 8 vCPUs (AMD EPYC).", "ωB97X-D3(BJ) relaxations and vibrations, and single points in four functionals, in PySCF (10 atoms): 154 s on 4 vCPUs (Intel Xeon).", "search over shapes, conformers and spins, with the learned potential OrbMol-v2 (31 atoms): 344 s on 16 vCPUs (AMD EPYC).", "ωB97X-D3(BJ) relaxations and vibrations, and single points in four functionals, in PySCF (31 atoms): 5,823 s on 16 vCPUs (AMD EPYC).", "search for a reaction's path, with the learned potential OrbMol-v2, 4 runs (31 atoms): 1,300 to 2,247 s each on 16 vCPUs (AMD EPYC, Intel Xeon).", "ωB97X-D3(BJ) saddle search and vibrations, and single points in four functionals, in PySCF, 2 runs (31 atoms): 4,143 to 15,372 s each on 16 vCPUs (AMD EPYC).", "ωB97X-D3(BJ) relaxation of a complex, its vibrations, and single points in four functionals, in PySCF (31 atoms): 9,095 s on 16 vCPUs (Intel Xeon)."]}